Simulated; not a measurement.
{"material": "Pm-3m Ni₃Si(110) on Fm-3m HfO₂(110)", "family": "metals on semiconductors and insulators", "design": {"substrate": "HfO2 Fm-3m", "film": "Ni3Si", "fit": 1}, "method": "One abrupt interface between two stoichiometric slabs in vacuum, at 0 K, with the film strained to the substrate. Indices are on the axes of each space group's standard setting. Each crystal was relaxed beforehand in r²SCAN+rVV10 in VASP. The learned potential PET-MAD ranked its faces and endings, and with D3 chose the arrangement, and but for magnetic metals and some other magnets set the film's thinning and inner displacements and each slab's far face, which DFT holds as they are. r²SCAN+rVV10 in our DFT code (PAW, 480 eV, dipole correction) relaxed up to 6 Å on each side of the interface, and the same atoms of each slab alone, for up to three pairs of endings. The values are those of the pair with the highest work of separation less the cost of its two cuts, which is the potential's less what the bare slabs gain in DFT. Band edges are those of the unstrained bulk crystals in HSE06, plus any spin–orbit shift from r²SCAN in VASP, lined up by the atoms' potentials in each slab's middle, and followed to the interface along any field there.", "check_against_measurements": {"summary": "The barriers were compared with published measurements on 249 pairs, whatever face was measured and with a pair's two barriers related by its measured gap, and were 0.45 eV off for electrons and 0.53 for holes (root mean square), with the largest misses on wide gaps. Their differences between two substrates under one metal beat predicting none, though for electrons only narrowly without the gaps of over 5 eV, but those between two metals on one substrate didn't: they were 0.44 eV off against 0.38, though 70% of those measured at 0.2 eV or more had the right sign. The works were compared with those of 62 pairs, mostly from liquid drops on ceramics or glass and then raised by 28% (the median by which the solid metals' calculated surface energies exceed their liquids' measured surface tensions), and were 0.76 J/m² too high on average, most of all on nitrides, SiC and diamond, and their differences were worse than predicting none (1.04 against 0.54 J/m²). The dipole is unchecked. Where two metals' barriers were calculated to differ by 0.65 eV or more, the measured difference was typically a third of that, so a ranking of metals is the calculation's, and may not hold in real contacts. The 25 electron barriers that were calculated at 0.6 eV or less, with 1.5 eV or more for holes, were 0.5 eV too low on average. About a fifth of the library was added after this comparison: most of its magnets, ordered alloys and semimetals, every crystal of over 24 atoms, and those with Pr, Nd or a noble gas. Eleven electron barriers with those metals, seven of them Cr's, were then 0.77 eV off, or 0.43 without Cr on BN, which was 2.2 eV too low. Three more were stopped unfinished.", "properties": {"electron barrier": {"bar": "missed, with an error in a change of substrate of 0.63 eV, against a bar of 0.40 and 1.31 for predicting no change", "least_change_taken_as_resolved": "0.65 eV"}, "hole barrier": {"bar": "missed, with an error in a change of substrate of 0.80 eV, against a bar of 0.40 and 1.71 for predicting no change", "least_change_taken_as_resolved": "0.8 eV"}}, "failed": {"a barrier's change between two metals on one substrate": "an error of 0.44 eV, against a bar of 0.40 and 0.38 for predicting no change", "work of separation": "an error in a change of 1.04 J/m², against a bar of 0.45 and 0.54 for predicting no change"}}, "known_limit": "Against measurements of liquid metals on crystals with a gap, this method's works of separation did worse than predicting no change. They are those of ideal, clean faces, and can be many times the measured ones, above all on diamond, SiC and nitrides. Our DFT code often warns that a k-mesh, which is shifted off Γ, lacks the crystal's symmetry. For 107 bulk crystals with that warning, the HSE06 gaps were within 0.1 eV of VASP's. Its effect on the slabs is untested.", "warnings": ["Nothing tests how far the two crystals would react in time, or whether this interface could be grown. Other faces, endings or oxygen contents can give very different values."], "substrate": {"formula": "HfO2", "space_group": "Fm-3m", "lattice_lengths_A": [5.038, 5.038, 5.038], "face": "(110)", "cells_in_the_ending": 1, "outer_planes_before_relaxing": "HfO₂, HfO₂ at 1.8 Å", "on_the_relaxed_bare_face": "each element's outermost atom lies at a depth of 0.0 Å for O and 0.3 Å for Hf", "hse06_gap_eV": 5.43, "r2scan_rvv10_gap_without_spin_orbit_coupling_eV": 4.29, "spin_orbit_coupling_included": true, "bare_ionisation_energy_eV": 6.61, "bare_electron_affinity_eV": 1.17}, "film": {"formula": "Ni3Si", "space_group": "Pm-3m", "lattice_lengths_A": [3.458, 3.458, 3.458], "face": "(110)", "cells_in_the_ending": 1, "outer_planes_before_relaxing": "Ni₂, NiSi at 1.2 Å, Ni₂ at 2.4 Å", "on_the_relaxed_bare_face": "each element's outermost atom lies at a depth of 0.0 Å for Ni and 1.0 Å for Si", "note": "The lattice lengths are the unstrained crystal's, and the bare levels the strained film's.", "bare_work_function_eV": 4.2}, "fit": "1 cell of Ni₃Si(110) on 1 of HfO₂(110), with [001] along [1-10], in 17.9 Å² and 53 atoms; the film is strained by +3.0% and +3.0% in the plane and −1.6% along its normal", "values": {"electron_barrier_eV": 2.07, "hole_barrier_eV": 3.36, "work_of_separation_J_per_m2": 2.84, "shortest_distance_across_A": 1.91, "interface_dipole_eV": 0.96}, "standard_errors": {}, "definitions": {"electron_barrier_eV": "The substrate's conduction edge less the Fermi level.", "hole_barrier_eV": "The Fermi level less the substrate's valence edge.", "work_of_separation_J_per_m2": "The energy to part the interface into two relaxed slabs, with the film still strained.", "shortest_distance_across_A": "The shortest distance between an atom of the substrate and one of the film.", "interface_dipole_eV": "How far joining raises the film's levels against the substrate's, from where a common vacuum level puts them."}, "search": ["the learned potential PET-MAD, with D3's dispersion, relaxed 30 placings of 3 pairs of endings, and has a work of separation of 2.91 J/m² for this one", "HfO₂ ends, before relaxing and in one cell of its face, in HfO₂, HfO₂ at 1.8 Å", "Ni₃Si ends, before relaxing and in one cell of its face, in Ni₂, NiSi at 1.2 Å, Ni₂ at 2.4 Å"], "other_endings": ["in the same DFT with Ni₃Si ending in NiSi, Ni₂ at 1.2 Å, NiSi at 2.4 Å, which ranks 0.35 J/m² behind: electron barrier 1.76 eV, hole barrier 3.67 eV, dipole +1.85 eV and work of separation 2.49 J/m², with a bare work function of 4.78 eV for Ni₃Si and Si–O nearest across (its joined cell's furthest atom, of O, moved 0.27 Å)", "in the same DFT with Ni₃Si ending in Ni, NiSi at 1.2 Å, Ni₂ at 2.4 Å (the cut goes through a plane of Ni₂, and leaves it partly filled, with Ni), which ranks 0.86 J/m² behind: electron barrier 2.03 eV, hole barrier 3.40 eV, dipole +0.83 eV and work of separation 2.16 J/m², with a bare work function of 4.03 eV for Ni₃Si and Ni–O nearest across (its joined cell's furthest atom, of Ni, moved 0.42 Å)"], "bonding": "shortest distance across 1.91 Å (Ni–O, the film's atom first); contacts within 1.17 times their covalent radii and 0.7 Å of both atoms' shortest: Ni–O 11.1 per nm² at 1.91–1.92 Å, Ni–Hf 5.6 per nm² at 3.13 Å", "structure": {"cell_A": [[3.562, 0.0, 0.0], [0.0, 5.038, 0.0], [0.0, 0.0, 44.8]], "symbols": "Hf O O Hf O O Hf O O Hf O O Hf O O Hf O O Hf O O Hf O O Hf O O Hf O O Hf O O Ni Si Ni Ni Ni Si Ni Ni Ni Si Ni Ni Ni Si Ni Ni Ni Si Ni Ni", "substrate_atoms": 33, "positions_from_the_learned_potential_A": [[0.0, 5.03, 7.49], [1.78, 1.21, 7.24], [1.78, 3.82, 7.24], [1.78, 2.52, 8.89], [0.0, 3.76, 9.06], [0.0, 1.26, 9.06], [3.56, 0.0, 10.91], [1.78, 1.26, 10.84], [1.78, 3.78, 10.84], [1.78, 2.52, 12.63], [0.0, 3.78, 12.63], [3.56, 1.26, 12.63], [0.0, 0.0, 14.41], [1.78, 1.26, 14.41], [1.78, 3.78, 14.41], [1.78, 2.52, 16.19], [0.0, 3.78, 16.19], [0.0, 1.26, 16.19], [0.0, 0.0, 17.97], [1.78, 1.26, 17.97], [1.78, 3.78, 17.97], [1.78, 2.52, 19.75], [0.0, 3.78, 19.75], [0.0, 1.26, 19.75], [3.56, 0.01, 21.48], [1.78, 1.31, 21.56], [1.78, 3.82, 21.56], [1.78, 2.52, 23.36], [3.56, 3.74, 23.34], [3.56, 1.23, 23.32], [3.56, 5.04, 24.99], [1.78, 1.26, 25.11], [1.78, 3.82, 25.11], [0.0, 0.03, 37.56], [0.01, 2.55, 37.51], [1.79, 1.32, 36.57], [1.79, 3.79, 36.57], [0.0, 2.55, 35.24], [0.01, 0.03, 35.29], [1.79, 3.81, 34.11], [1.79, 1.28, 34.12], [0.0, 0.03, 32.91], [0.0, 2.55, 32.91], [1.78, 1.29, 31.72], [1.79, 3.81, 31.72], [0.0, 2.55, 30.52], [0.01, 0.03, 30.51], [1.79, 3.81, 29.33], [1.79, 1.29, 29.33], [0.0, 0.03, 28.14], [0.01, 2.55, 28.09], [1.79, 1.32, 27.0], [1.79, 3.77, 27.01]], "relaxed_positions_A": [[0.0, 5.03, 7.49], [1.78, 1.21, 7.24], [1.78, 3.82, 7.24], [1.78, 2.52, 8.89], [0.0, 3.76, 9.06], [0.0, 1.26, 9.06], [3.56, 0.0, 10.91], [1.78, 1.26, 10.84], [1.78, 3.78, 10.84], [1.78, 2.52, 12.63], [0.0, 3.78, 12.63], [3.56, 1.26, 12.63], [0.0, 0.0, 14.41], [1.78, 1.26, 14.41], [1.78, 3.78, 14.41], [1.78, 2.52, 16.19], [0.0, 3.78, 16.19], [0.0, 1.26, 16.19], [0.0, 0.0, 17.97], [1.78, 1.26, 17.97], [1.78, 3.78, 17.97], [1.78, 2.52, 19.75], [0.0, 3.78, 19.75], [0.0, 1.26, 19.75], [3.56, 0.01, 21.51], [1.78, 1.35, 21.55], [1.78, 3.87, 21.54], [1.78, 2.51, 23.39], [3.56, 3.72, 23.33], [3.56, 1.2, 23.33], [3.56, 5.03, 25.02], [1.78, 1.27, 25.1], [1.78, 3.82, 25.09], [0.0, 0.03, 37.57], [0.01, 2.55, 37.52], [1.79, 1.32, 36.57], [1.79, 3.78, 36.57], [0.0, 2.55, 35.24], [0.01, 0.03, 35.3], [1.79, 3.81, 34.12], [1.79, 1.28, 34.12], [0.0, 0.03, 32.91], [0.0, 2.55, 32.91], [1.79, 1.28, 31.72], [1.79, 3.81, 31.72], [0.0, 2.55, 30.52], [0.01, 0.03, 30.52], [1.79, 3.8, 29.33], [1.79, 1.29, 29.33], [0.0, 0.03, 28.15], [0.0, 2.54, 28.11], [1.79, 1.32, 27.01], [1.79, 3.77, 27.01]], "largest_force_eV_per_A": 0.048}, "run_times": ["structure search with the learned potential PET-MAD and D3 (53 atoms): 122 s on 16 vCPUs (AMD EPYC).", "r²SCAN+rVV10 potentials and edges of a bulk crystal in our DFT code (3 atoms): 7 s on 16 vCPUs (Intel Xeon).", "HSE06 band edges of a bulk crystal in our DFT code (3 atoms): 8 s on 16 vCPUs (Intel Xeon).", "r²SCAN+rVV10 relaxation of a slab in our DFT code, 7 runs (20 to 53 atoms): 39 to 355 s each on 16 vCPUs (AMD EPYC, Intel Xeon).", "r²SCAN+rVV10 single point of a slab in our DFT code, 7 runs (20 to 53 atoms): 21 to 215 s each on 16 vCPUs (Intel Xeon)."]}